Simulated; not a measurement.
{"title": "Ordered monolayers of R–SH (R = butyl) on bare Re(0001)", "method": "Plane-wave PAW DFT in VASP 6.6.1, at 0 K with no vibrations. rev-vdW-DF2 relaxed the structures, and r²SCAN+rVV10, optB88-vdW and BEEF-vdW are single points on those. The three vdW-DFs use VASP's recommended PAW datasets at 500 eV, and r²SCAN+rVV10 harder ones at 600 eV. The single points have real-space projectors, a dipole correction and on a metal a finer mesh of k-points than the relaxations. Smearing is Gaussian, of 0.15 eV on a metal and otherwise 0.03, and energies are extrapolated to none. At each density, rigid molecules with extended chains were packed from random starts, the learned potential PET-MAD-S with D3 relaxed and varied the best of those, and DFT relaxed the lowest few. The free molecule is the lowest of up to four conformers, with its chain extended. Where a layer seemed to lie too high it had a further start, which was built from a like layer with another tail or on a like face, or came from a longer search on the potential.", "known_errors": "This kind of calculation missed our marks against measured monolayers, each of which was compared at its measured density, or else at the one with the lowest energy per molecule. For 33 layers the change of work function was off by 0.5 to 0.6 eV (69 to 87%, by the functional), mostly too negative, which is about as poor as guessing one value. Only 8 of those were measured from a clean face, and there rev-vdW-DF2 was off by 0.4 eV (56%). The tilts of 22 were off by 23° (109%), mostly too large. The thicknesses of 13 were off by 18%, and the densities of 18 by 19%, both mostly too small. The energies are unchecked. A second, harder search of 55 random layers found a packing over 0.1 eV lower for 3 of them, by up to 0.3 eV (16%). It moved their changes of work function, which depend strongly on the packing, by about 0.14 eV (12%) on average, and by up to 1.6 eV. Finer k-points moved 16 layers' energies by at most 0.02 eV (0.3% on average). The layer is a perfect crystal with at most three molecules in its cell, on a flat face. So small a cell can space the heads unevenly, which overstates a layer's crowding. A real layer has disordered chains, domains and pinholes, and may rebuild the face, as thiolates do on Cu, Ag and Au by binding adatoms. The search started from the stated form of the head, with acidic protons free to move, so another form may be lower. No barrier to forming the layer, or to its falling apart, was calculated. The energies leave out the entropy that a gas loses on binding, and any solvent, so they don't by themselves say which density forms. ", "face": {"name": "bare Re(0001)", "made": "The slab was cut from the bulk crystal, with 4 atomic layers. The lowest 2 are held at the bulk's places. It keeps the lattice constants of r²SCAN+rVV10, and was relaxed again in each layer's own cell."}, "molecule": {"formula": "C₄H₁₀S", "smiles": "SCCCC", "R": "butyl"}, "equation": "R–SH → RS* + ½ H₂", "notation": "* marks what is on the face, and a negative energy is downhill from the clean face and the gas. A tilt is from the face's normal, and the thickness runs from the clean face's highest atom to each molecule's highest, both other than H, and is averaged over the cell's molecules. The change of work function is that of the vacuum level over the face, against that under the slab.", "layers": [{"molecules_per_nm²": 5.08, "area_per_molecule_Å²": 19.7, "molecules_in_the_cell": 1, "k_points": "10×10", "energy_of_the_equation_per_molecule_eV": {"rev-vdW-DF2": -2.23, "r²SCAN+rVV10": -2.34, "optB88-vdW": -2.26, "BEEF-vdW": -1.84}, "energy_per_area_in_rev-vdW-DF2_eV_per_nm²": -11.3, "change_of_work_function_eV": {"rev-vdW-DF2": -1.6, "r²SCAN+rVV10": -1.64, "optB88-vdW": -1.53, "BEEF-vdW": -1.44}, "work_function_of_the_clean_slab_eV": {"rev-vdW-DF2": 5.28, "r²SCAN+rVV10": 5.16, "optB88-vdW": 5.25, "BEEF-vdW": 5.23}, "tilt_of_each_tail_degrees": [7], "thickness_Å": 7.0, "gauche_bonds_within_the_cell's_tails": 0, "each_molecule's_bonds_to_the_face_Å": ["S–Re 2.43, S–Re 2.43, S–Re 2.96"], "packings_relaxed_with_the_potential": 51, "DFT's_other_packings_above_it_eV_per_molecule": [0.0, 0.05]}, {"molecules_per_nm²": 4.36, "area_per_molecule_Å²": 22.9, "molecules_in_the_cell": 2, "k_points": "4×9", "energy_of_the_equation_per_molecule_eV": {"rev-vdW-DF2": -2.3, "r²SCAN+rVV10": -2.45, "optB88-vdW": -2.31, "BEEF-vdW": -1.85}, "energy_per_area_in_rev-vdW-DF2_eV_per_nm²": -10.0, "change_of_work_function_eV": {"rev-vdW-DF2": -1.76, "r²SCAN+rVV10": -1.81, "optB88-vdW": -1.7, "BEEF-vdW": -1.62}, "work_function_of_the_clean_slab_eV": {"rev-vdW-DF2": 5.28, "r²SCAN+rVV10": 5.17, "optB88-vdW": 5.26, "BEEF-vdW": 5.23}, "tilt_of_each_tail_degrees": [45, 38], "thickness_Å": 5.9, "gauche_bonds_within_the_cell's_tails": 0, "each_molecule's_bonds_to_the_face_Å": ["S–Re 2.39, S–Re 2.41, S–Re 2.59", "S–Re 2.43, S–Re 2.43, S–Re 3.10"], "packings_relaxed_with_the_potential": 76, "DFT's_other_packings_above_it_eV_per_molecule": [0.06, 0.1]}, {"molecules_per_nm²": 3.81, "area_per_molecule_Å²": 26.2, "molecules_in_the_cell": 1, "k_points": "9×9", "energy_of_the_equation_per_molecule_eV": {"rev-vdW-DF2": -2.38, "r²SCAN+rVV10": -2.56, "optB88-vdW": -2.38, "BEEF-vdW": -1.89}, "energy_per_area_in_rev-vdW-DF2_eV_per_nm²": -9.1, "change_of_work_function_eV": {"rev-vdW-DF2": -1.69, "r²SCAN+rVV10": -1.75, "optB88-vdW": -1.62, "BEEF-vdW": -1.54}, "work_function_of_the_clean_slab_eV": {"rev-vdW-DF2": 5.29, "r²SCAN+rVV10": 5.19, "optB88-vdW": 5.26, "BEEF-vdW": 5.24}, "tilt_of_each_tail_degrees": [51], "thickness_Å": 5.4, "gauche_bonds_within_the_cell's_tails": 0, "each_molecule's_bonds_to_the_face_Å": ["S–Re 2.40, S–Re 2.41, S–Re 3.02"], "packings_relaxed_with_the_potential": 58, "DFT's_other_packings_above_it_eV_per_molecule": [0.08, 0.08, 0.09]}], "between_the_densities": {"molecules_per_nm²_with_the_lowest_energy_per_molecule": {"rev-vdW-DF2": 3.81, "r²SCAN+rVV10": 3.81, "optB88-vdW": 3.81, "BEEF-vdW": 3.81}, "one_density_is_within_0.05_eV_of_the_lowest_in_every_method": true, "energy_of_each_added_molecule_eV": {"from 3.81 to 4.36 per nm²": {"rev-vdW-DF2": -1.7, "r²SCAN+rVV10": -1.7, "optB88-vdW": -1.8, "BEEF-vdW": -1.5}, "from 4.36 to 5.08 per nm²": {"rev-vdW-DF2": -1.8, "r²SCAN+rVV10": -1.6, "optB88-vdW": -2.0, "BEEF-vdW": -1.8}}, "note": "An added molecule's energy is a small difference between two layers, which magnifies their errors several times."}, "structure_of_one_layer": {"molecules_per_nm²": 5.08, "cell_Å": [[-0.0, 4.766, 0.0], [-4.127, -2.383, 0.0], [0.0, 0.0, 30.0]], "atoms_Å": ["Re 0.00 1.59 1.00 held", "Re -2.75 -1.59 3.23 held", "Re -0.01 1.61 5.53", "Re -2.76 3.21 7.60", "Re -2.75 1.59 1.00 held", "Re -1.38 0.79 3.23 held", "Re -2.76 1.58 5.56", "Re -1.38 0.78 7.69", "Re -1.38 -0.79 1.00 held", "Re 0.00 3.18 3.23 held", "Re -1.38 3.99 5.53", "Re -4.14 0.79 7.70", "S -2.76 5.31 9.68", "C -2.75 3.79 10.77", "C -2.70 4.27 12.22", "C -2.68 3.12 13.22", "C -2.63 3.61 14.67", "H -1.87 3.18 10.51", "H -3.67 3.21 10.56", "H -1.80 4.90 12.36", "H -3.57 4.92 12.42", "H -3.57 2.48 13.07", "H -1.81 2.47 13.01", "H -1.74 4.23 14.85", "H -2.62 2.77 15.38", "H -3.51 4.23 14.90"]}, "run_times": ["rev-vdW-DF2 relaxation of a molecule in VASP, with the learned potential PET-MAD-S choosing the steps, 2 runs (15 atoms): 190 to 277 s each on 32 vCPUs (AMD EPYC).", "single points of a molecule in VASP, in rev-vdW-DF2, optB88-vdW, BEEF-vdW (15 atoms): 207 s on 32 vCPUs (Intel Xeon).", "single points of a molecule in VASP, in r²SCAN+rVV10 (15 atoms): 176 s on 32 vCPUs (Intel Xeon).", "rev-vdW-DF2 relaxation of a molecule in VASP, with the learned potential PET-MAD-S choosing the steps (2 atoms): 160 s on 8 vCPUs (AMD EPYC).", "single points of a molecule in VASP, in rev-vdW-DF2, optB88-vdW, BEEF-vdW (2 atoms): 206 s on 8 vCPUs (AMD EPYC).", "single points of a molecule in VASP, in r²SCAN+rVV10 (2 atoms): 183 s on 8 vCPUs (AMD EPYC).", "search over packings with the learned potential PET-MAD-S and D3, 2 runs (26 to 30 atoms): 115 to 185 s each on 16 vCPUs (AMD EPYC, Intel Xeon).", "rev-vdW-DF2 relaxation in VASP, with the learned potential PET-MAD-S choosing the steps, 15 runs (12 to 30 atoms): 433 to 3,053 s each on 16 vCPUs (AMD EPYC, Intel Xeon).", "single points in VASP, in rev-vdW-DF2, optB88-vdW, BEEF-vdW, 8 runs (12 to 30 atoms): 980 to 3,047 s each on 16 vCPUs (AMD EPYC, Intel Xeon).", "single points in VASP, in r²SCAN+rVV10, 6 runs (12 to 56 atoms): 1,326 to 3,327 s each on 32 vCPUs (AMD EPYC, Intel Xeon).", "single points in VASP, in rev-vdW-DF2, with spin, 2 runs (26 to 30 atoms): 875 to 938 s each on 16 vCPUs (AMD EPYC, Intel Xeon).", "search over packings with the learned potential PET-MAD-S and D3 (56 atoms): 360 s on 32 vCPUs (AMD EPYC).", "rev-vdW-DF2 relaxation in VASP, with the learned potential PET-MAD-S choosing the steps, 3 runs (56 atoms): 1,740 to 3,887 s each on 32 vCPUs (Intel Xeon).", "single points in VASP, in rev-vdW-DF2, optB88-vdW, BEEF-vdW, 2 runs (56 atoms): 4,315 to 4,415 s each on 32 vCPUs (AMD EPYC).", "single points in VASP, in rev-vdW-DF2, with spin (56 atoms): 1,622 s on 32 vCPUs (AMD EPYC)."]}